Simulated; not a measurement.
{"series": "Wet etching of TaO(OH)₂–OTaO(OH)₂ by water", "what_changes": "the number of explicit waters", "about": "These values are gathered from the members' own records, and the series may have further members that aren't given here. A pair of members is compared in the methods that have both. The methods disagree on it if two put it in opposite orders, each by more than any stated margin, and it's otherwise too close to tell if one is within that margin. Signs are counted likewise. A percentage is null where the mean size is within the margin. Agreement between methods doesn't show that they're right.", "quantities": [{"quantity": "the free-energy barrier at 25 °C, in kJ/mol, as the largest rise from the separate reactants, their complex or an intermediate", "methods_and_checks": ["Each cluster is a free molecule, whose name gives the bond that breaks after a dash, or as atoms 1 and 2 of its SMILES, and one step's rate isn't a film's etch rate. The functionals' values are def2-TZVPD single points by PySCF 2.15.1, in SMD water unless another continuum is named, on B3LYP-D4's structures, which a learned potential proposed, and with B3LYP-D4's vibrations. Any CCSD(T) is Psi4 1.11's DLPNO, with MP2's correction to the basis limit and ωB97M-V's solvation. The separate reactants are the cluster alone, and the etchant with its waters, each at 1 mol/L but for water, which is pure. Every method's barrier is along the path whose top is the lowest found by ωB97M-V, though it may start from a minimum beside that path, and every method's highest free energy is on that same path, which needn't be the lowest by the other methods. These calculations missed their check against measurements. ωB97M-V's barriers are 13 kJ/mol (17%) off on average for molecules in water, and order 49 of 53 clearly different pairs rightly, but its differences are about as far off as the measured ones are large. Against films' etch rates it's 27 kJ/mol (30%) off for Si, Ge and their compounds, and 44 (54%) too low for metals' oxides. It orders only 24 of 35 clear pairs of films rightly, and wrongly makes nitride faster than silica in dilute HF, and Ge slower than Si in H₂O₂.", "A metal starts with at most four neighbours here, fewer than it has in many solids, and so may react far more easily than its film. Its levels include its uptake of water, which is taken to be fast, so they aren't like for like with a nonmetal's. It can take up only the case's own few waters, which it shares with any second metal, so it may still have too few."], "members": [{"member": "no further water molecules", "note": "Hydrolysis.", "ωB97M-V": 47.3, "PBE0-D3(BJ)": 44.3, "r²SCAN-D4": 46.3, "LC-ωPBE-D3(BJ)": 48.6, "ωB97M-V in C-PCM": 54.8}, {"member": "1 further water molecule", "note": "Hydrolysis. Its record lists a doubt.", "ωB97M-V": 58.1, "PBE0-D3(BJ)": 46.6, "r²SCAN-D4": 54.3, "LC-ωPBE-D3(BJ)": 58.0, "ωB97M-V in C-PCM": 91.3}, {"member": "2 further water molecules", "note": "Hydrolysis. Its record lists a doubt.", "ωB97M-V": 53.8, "PBE0-D3(BJ)": 47.4, "r²SCAN-D4": 50.7, "LC-ωPBE-D3(BJ)": 54.0, "ωB97M-V in C-PCM": 72.0}, {"member": "3 further water molecules", "note": "Hydrolysis.", "ωB97M-V": 56.1, "PBE0-D3(BJ)": 52.1, "r²SCAN-D4": 54.6, "LC-ωPBE-D3(BJ)": 56.1, "ωB97M-V in C-PCM": 68.7}, {"member": "4 further water molecules", "note": "Hydrolysis.", "ωB97M-V": 65.8, "PBE0-D3(BJ)": 61.3, "r²SCAN-D4": 64.3, "LC-ωPBE-D3(BJ)": 65.9, "ωB97M-V in C-PCM": 84.0}, {"member": "6 further water molecules", "note": "Hydrolysis.", "ωB97M-V": 67.9, "PBE0-D3(BJ)": 62.6, "r²SCAN-D4": 66.3, "LC-ωPBE-D3(BJ)": 66.0, "ωB97M-V in C-PCM": 87.0}], "agreement": {"margin": 4.0, "all methods": {"on_each_member's_sign": {"agree": 6, "disagree": 0}, "on_each_pair's_order": {"agree": 7, "disagree": 3, "too_close_to_tell": 5}}, "PBE0-D3(BJ) against ωB97M-V": {"on_each_member's_sign": {"agree": 6, "disagree": 0}, "on_each_pair's_order": {"agree": 9, "disagree": 0, "too_close_to_tell": 6}, "mean_difference": -5.78, "mean_absolute_difference_as_percent_of_the_mean_size": 9.9, "mean_absolute_difference_in_changes_between_members_as_percent_of_their_mean_size": 35.8}, "r²SCAN-D4 against ωB97M-V": {"on_each_member's_sign": {"agree": 6, "disagree": 0}, "on_each_pair's_order": {"agree": 11, "disagree": 0, "too_close_to_tell": 4}, "mean_difference": -2.08, "mean_absolute_difference_as_percent_of_the_mean_size": 3.6, "mean_absolute_difference_in_changes_between_members_as_percent_of_their_mean_size": 13.4}, "LC-ωPBE-D3(BJ) against ωB97M-V": {"on_each_member's_sign": {"agree": 6, "disagree": 0}, "on_each_pair's_order": {"agree": 11, "disagree": 0, "too_close_to_tell": 4}, "mean_difference": -0.0667, "mean_absolute_difference_as_percent_of_the_mean_size": 1.0, "mean_absolute_difference_in_changes_between_members_as_percent_of_their_mean_size": 12.1}, "ωB97M-V in C-PCM against ωB97M-V": {"on_each_member's_sign": {"agree": 6, "disagree": 0}, "on_each_pair's_order": {"agree": 10, "disagree": 2, "too_close_to_tell": 3}, "mean_difference": 18.1, "mean_absolute_difference_as_percent_of_the_mean_size": 31.2, "mean_absolute_difference_in_changes_between_members_as_percent_of_their_mean_size": 105.0}}}, {"quantity": "the path's highest free energy above the separate reactants at 25 °C, in kJ/mol", "methods_and_checks": ["Each cluster is a free molecule, whose name gives the bond that breaks after a dash, or as atoms 1 and 2 of its SMILES, and one step's rate isn't a film's etch rate. The functionals' values are def2-TZVPD single points by PySCF 2.15.1, in SMD water unless another continuum is named, on B3LYP-D4's structures, which a learned potential proposed, and with B3LYP-D4's vibrations. Any CCSD(T) is Psi4 1.11's DLPNO, with MP2's correction to the basis limit and ωB97M-V's solvation. The separate reactants are the cluster alone, and the etchant with its waters, each at 1 mol/L but for water, which is pure. Every method's barrier is along the path whose top is the lowest found by ωB97M-V, though it may start from a minimum beside that path, and every method's highest free energy is on that same path, which needn't be the lowest by the other methods. These calculations missed their check against measurements. ωB97M-V's barriers are 13 kJ/mol (17%) off on average for molecules in water, and order 49 of 53 clearly different pairs rightly, but its differences are about as far off as the measured ones are large. Against films' etch rates it's 27 kJ/mol (30%) off for Si, Ge and their compounds, and 44 (54%) too low for metals' oxides. It orders only 24 of 35 clear pairs of films rightly, and wrongly makes nitride faster than silica in dilute HF, and Ge slower than Si in H₂O₂.", "A metal starts with at most four neighbours here, fewer than it has in many solids, and so may react far more easily than its film. Its levels include its uptake of water, which is taken to be fast, so they aren't like for like with a nonmetal's. It can take up only the case's own few waters, which it shares with any second metal, so it may still have too few."], "members": [{"member": "no further water molecules", "ωB97M-V": 33.8, "PBE0-D3(BJ)": 34.3, "r²SCAN-D4": 29.7, "LC-ωPBE-D3(BJ)": 37.0, "ωB97M-V in C-PCM": 32.1}, {"member": "1 further water molecule", "ωB97M-V": 17.8, "PBE0-D3(BJ)": 17.4, "r²SCAN-D4": 10.7, "LC-ωPBE-D3(BJ)": 18.8, "ωB97M-V in C-PCM": 24.3}, {"member": "2 further water molecules", "ωB97M-V": -14.0, "PBE0-D3(BJ)": -4.4, "r²SCAN-D4": -20.4, "LC-ωPBE-D3(BJ)": -13.6, "ωB97M-V in C-PCM": -34.4}, {"member": "3 further water molecules", "ωB97M-V": -38.3, "PBE0-D3(BJ)": -16.5, "r²SCAN-D4": -39.9, "LC-ωPBE-D3(BJ)": -40.5, "ωB97M-V in C-PCM": -75.4}, {"member": "4 further water molecules", "ωB97M-V": -38.9, "PBE0-D3(BJ)": -17.4, "r²SCAN-D4": -40.8, "LC-ωPBE-D3(BJ)": -39.8, "ωB97M-V in C-PCM": -74.9}, {"member": "6 further water molecules", "ωB97M-V": -49.2, "PBE0-D3(BJ)": -28.1, "r²SCAN-D4": -48.1, "LC-ωPBE-D3(BJ)": -53.5, "ωB97M-V in C-PCM": -88.5}], "agreement": {"margin": 4.0, "all methods": {"on_each_member's_sign": {"agree": 6, "disagree": 0}, "on_each_pair's_order": {"agree": 14, "disagree": 0, "too_close_to_tell": 1}}, "PBE0-D3(BJ) against ωB97M-V": {"on_each_member's_sign": {"agree": 6, "disagree": 0}, "on_each_pair's_order": {"agree": 14, "disagree": 0, "too_close_to_tell": 1}, "mean_difference": 12.3, "mean_absolute_difference_as_percent_of_the_mean_size": 39.0, "mean_absolute_difference_in_changes_between_members_as_percent_of_their_mean_size": 30.4}, "r²SCAN-D4 against ωB97M-V": {"on_each_member's_sign": {"agree": 6, "disagree": 0}, "on_each_pair's_order": {"agree": 14, "disagree": 0, "too_close_to_tell": 1}, "mean_difference": -3.33, "mean_absolute_difference_as_percent_of_the_mean_size": 11.6, "mean_absolute_difference_in_changes_between_members_as_percent_of_their_mean_size": 9.5}, "LC-ωPBE-D3(BJ) against ωB97M-V": {"on_each_member's_sign": {"agree": 6, "disagree": 0}, "on_each_pair's_order": {"agree": 14, "disagree": 0, "too_close_to_tell": 1}, "mean_difference": -0.467, "mean_absolute_difference_as_percent_of_the_mean_size": 6.3, "mean_absolute_difference_in_changes_between_members_as_percent_of_their_mean_size": 7.9}, "ωB97M-V in C-PCM against ωB97M-V": {"on_each_member's_sign": {"agree": 6, "disagree": 0}, "on_each_pair's_order": {"agree": 14, "disagree": 0, "too_close_to_tell": 1}, "mean_difference": -21.3, "mean_absolute_difference_as_percent_of_the_mean_size": 73.4, "mean_absolute_difference_in_changes_between_members_as_percent_of_their_mean_size": 57.6}}}]}